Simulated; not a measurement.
{"what": "One H atom of 25 eV hits amorphous SiO₂ with 1.4 free OH per nm², along the normal, as an ion from a plasma would", "aimed_at": "point 1 of an evenly scattered sequence", "series": "Other records change one of the energy, the projectile, the angle, the aim and the surface.", "method": "Born–Oppenheimer dynamics on r²SCAN forces from plane-wave PAW DFT in VASP, at a cutoff of 400 eV, with the PAW files O_GW_new, Si_GW and H_GW, the Γ point, Gaussian smearing of 0.08 eV and no dipole correction. Our script moved the atoms by velocity Verlet, with a varying time step. The slab was relaxed in r²SCAN, to forces of 0.12 eV/Å, and starts at rest, with no thermal or zero-point motion. The H arrives as a neutral atom with 25 eV far from the surface, and stands for an ion that has been neutralised on its way in. It starts spin-polarised, and the total spin is free to change. The atoms at the slab's back are on weak springs, with friction and a mass of at least 16 daltons, so that they take up the shock as a deep solid would. Atoms over 6.8 Å to the side of the first contact have a weaker friction, which takes up what would have spread sideways, unless the projectile has touched them or they're off their sites. Spin-polarised states are tried as atoms come loose. They're also tried every 70 steps while a bond is broken. From 46 fs on, up to 32 more trials come every four steps while a recoil of B, C, N, O, S, Se, Mo or W that has been torn from its bonds has no moment, or has come back with a high spin (when a lower one is tried), and up to 20 of them every ten steps while a bond is broken and there's no spin. A torn recoil counts as loose. If a trial's state is lower, and the atom or group that gains the moment is loose, that gets the difference back as motion, having been pulled back by too high a state. Otherwise the difference is lost. Whatever comes clear of the slab is taken out of the cell, and its energy is corrected for the rest of its way by calculating it and the slab apart. The run ends 60 fs after the last atom had 1 eV or was on its way out, or at a limit of time or steps. It goes on for up to 510 fs after the hardest collision while a halogen, or a projectile heavier than He, is driven in and most of the energy is potential, since it may then rebound. If a bond has changed, an atom other than H is over 2 Å from its place, or the slab has gained or lost an atom, it's then relaxed with its back held, which is a sudden quench.", "surface": "The slab was cut from a glass that the learned potential PET-MAD-S 1.6 quenched from the melt, and that r²SCAN+rVV10 relaxed to zero stress. Its lower part is held, and the cut bonds there are capped with H or OH. That potential chose which silanols to condense, and annealed the top, and r²SCAN+rVV10 then chose among several forms. This is one patch of 1.5 nm² of one glass, whose sites differ from each other and from other patches'. It has strained small rings, and hollows about 5 Å deep. Its two silanols are a vicinal pair, with no hydrogen bond. One top Si is strongly flattened, and may be unusually reactive. For this impact it was repeated sideways, to 2 times the area. The cell is Si₅₈O₁₁₆H₁₆, over 290 Å², and 10.0 Å thick. Here only 38 atoms count as its back, and the rest are free.", "known_errors": "This is one trajectory, and no yield or mean. The first collision changes smoothly with the aim and the energy, but what leaves and what damage stays can change wholly with a shift of a few tenths of an Å, as a real surface's vibrations would bring. The surface is undamaged, where one under a plasma is soon disordered. The electrons stay in their ground state, so an ion's neutralisation energy and any heating of the electrons are left out. Along the part of its path that lies no more than 1 Å outside the slab, Lindhard and Scharff's formula puts the projectile's loss to them at 5.5 eV (22% of its energy), which is only a rough guide for so slow an atom, and ignores the slab's gap, which should lessen it. The usual cells' sizes and frictions were tested with the learned potential NEP89 and a ZBL repulsion, on 780 impacts of Ar at 25 to 75 eV on 13 surfaces, against cells of about 800 to 1,500 atoms, which for the amorphous ones were wider but no deeper. The projectile's fate was the same in 97%, and the energy that it kept differed by a mean 0.4% of the impact's. Where either cell lost an atom off its top, both lost as many in about 70%. The counts of broken bonds differed by 28% of their mean. This sort of impact hasn't been checked against measurements.", "depths": "Depths count down from the host's top, which is the highest atom of its own elements in the slab at rest, outside any loose molecule, and are negative above that. Bonds are judged by distance.", "first_atoms_near_the_line_of_flight_in_r²SCAN": [{"atom": "O", "depth_Å": 0.64, "off_the_line_by_Å": 0.34, "bonded_to": "2 Si", "its_shortest_bond_Å": 1.64, "Bader_charge_e": -1.59}, {"atom": "Si", "depth_Å": 1.21, "off_the_line_by_Å": 1.46, "bonded_to": "4 O", "its_shortest_bond_Å": 1.63, "Bader_charge_e": 3.21}, {"atom": "Si", "depth_Å": 1.16, "off_the_line_by_Å": 1.74, "bonded_to": "4 O", "its_shortest_bond_Å": 1.62, "Bader_charge_e": 3.22}, {"atom": "O", "depth_Å": 2.79, "off_the_line_by_Å": 1.17, "bonded_to": "2 Si", "its_shortest_bond_Å": 1.6, "Bader_charge_e": -1.62}], "outcome_in_r²SCAN": "The H goes right through the slab, and keeps 20.30 eV (81.2% of its energy). Nothing else leaves within 108 fs. No bond is left broken or new.", "the_trajectory_in_r²SCAN": {"fs": 108, "steps": 380, "its_closest_approaches_Å": {"H": 1.03, "O": 0.57, "Si": 0.85}, "what_came_clear": [{"what": "H", "through": "the back", "clear_after_fs": 48, "kinetic_energy_far_away_eV": 20.3, "degrees_from_the_normal": 48, "turned_by_degrees": 48, "cost_of_the_rest_of_its_way_when_taken_out_eV": 0.02}], "greatest_kinetic_energy_of_one_of_the_slab's_atoms_eV": {"O": {"in_the_trajectory": 2.47, "from_a_head-on_collision_of_two_free_atoms": 5.58}, "Si": {"in_the_trajectory": 1.14, "from_a_head-on_collision_of_two_free_atoms": 3.34}, "H": {"in_the_trajectory": 0.08, "from_a_head-on_collision_of_two_free_atoms": 25.0}}, "where_the_energy_is_at_the_end_eV": {"the_motion_of_all_that_left": 20.3, "the_motion_of_all_that_stayed": 2.21, "potential_energy": 1.97, "taken_up_by_friction": 0.54, "lost_in_changes_of_electronic_state": 0.0, "lost_by_the_total's_error": -0.02}, "some_steps": {"columns": ["fs", "the projectile's depth, Å", "its kinetic energy, eV", "its nearest atom, Å", "the slab's kinetic energy, eV", "the potential energy, eV"], "rows": [[0.1, -2.16, 25.02, "O 2.82", 0.0, -0.02], [1.0, -1.53, 24.96, "O 2.20", 0.0, 0.04], [2.0, -0.91, 24.5, "O 1.58", 0.0, 0.48], [2.9, -0.28, 23.26, "O 0.98", 0.0, 1.7], [3.8, 0.24, 9.7, "O 0.57", 0.49, 15.07], [4.1, 0.33, 12.97, "O 0.62", 1.6, 10.38], [5.2, 0.42, 21.29, "O 1.24", 2.52, 1.18], [6.2, 0.49, 22.2, "O 1.89", 2.57, 0.22], [15.8, 1.17, 22.34, "H 1.72", 1.6, 1.11], [26.4, 3.77, 19.33, "O 1.60", 2.15, 3.57], [37.8, 8.43, 20.42, "O 3.08", 1.97, 2.57], [48.0, 12.24, 20.32, "H 3.12", 2.25, 2.3], [88.9, null, null, null, 2.06, 2.23]]}}, "the_hardest_collision": {"about": "The step with the greatest force on the projectile, before anything had left. Its potential energy counts from the slab at rest and the projectile far away, and is a single point in each method on r²SCAN's structures.", "fs": 3.8, "depth_Å": 0.24, "nearest_atom": "O", "distance_Å": 0.57, "r²SCAN_force_eV_per_Å": 110.8, "the_projectile's_kinetic_energy_eV": 9.7, "potential_energy_eV": {"r²SCAN": 15.07, "r²SCAN+rVV10": 15.04, "PBEsol": 15.01, "RPBE": 15.27}, "the_methods'_spread": "0.26 eV, which is 1% of the impact's energy"}, "starting_structure": {"about": "36 atoms at and beneath the first contact, relaxed in r²SCAN. All places are in Cartesian Å, with x and y from the aim, and z from the host's top. The line of flight crosses x = y = 0 at z = 2.08.", "cell": [[11.864, 12.041, 0.0], [-12.232, 12.041, 0.0], [0.0, 0.0, 24.0]], "r²SCAN_gap_on_these_k-points_eV": 5.86, "atoms": ["H 4.17 0.26 0.15", "O 4.64 1.09 0.00", "O -0.26 2.53 -0.36", "H -0.20 3.49 -0.50", "O 0.34 0.05 -0.64", "O 1.33 -2.35 -0.69", "O 2.31 2.00 -0.81", "Si 3.93 2.18 -0.97", "O -1.27 -2.51 -0.99", "O -2.42 -5.01 -1.08", "Si 0.76 1.56 -1.16", "Si 0.03 -1.46 -1.21", "O 0.35 -4.40 -1.65", "Si 1.81 -3.58 -1.69", "Si -1.27 -4.01 -1.71", "O 4.24 1.94 -2.58", "O 2.66 -2.59 -2.70", "O -0.20 -1.15 -2.79", "O 0.59 1.72 -2.79", "O -1.62 -4.15 -3.35", "O -1.20 3.53 -3.41", "Si 0.19 2.83 -3.90", "Si -2.58 4.18 -3.97", "O 1.39 3.92 -3.98", "Si 2.94 -1.91 -4.14", "O 4.29 -1.02 -4.16", "O 0.57 -3.23 -4.20", "Si 0.23 -1.64 -4.25", "Si -0.39 -4.51 -4.36", "O -3.61 2.99 -4.38", "O 1.67 -0.95 -4.55", "O 2.97 -3.14 -5.19", "O -0.95 -1.48 -5.32", "O -0.01 2.28 -5.41", "O -3.10 -0.32 -6.02", "Si -2.17 -1.59 -6.37"]}, "run_times": ["r²SCAN relaxation in VASP, 2 runs (190 atoms): 3,736 to 6,048 s each on 32 vCPUs (Intel Xeon).", "single points of a free atom or molecule in VASP, in several spin states (r²SCAN) (1 atoms): 30 s on 16 vCPUs (AMD EPYC).", "a leg of a r²SCAN trajectory in VASP, 13 runs (191 atoms): 3,566 to 7,632 s each on 32 vCPUs (AMD EPYC, Intel Xeon).", "single points in VASP (r²SCAN, r²SCAN+rVV10, PBEsol, RPBE), 2 runs (190 to 191 atoms): 674 to 1,354 s each on 32 vCPUs (AMD EPYC).", "single points of a free atom or molecule in VASP, in several spin states (r²SCAN, r²SCAN+rVV10, PBEsol, RPBE) (1 atoms): 65 s on 16 vCPUs (AMD EPYC).", "r²SCAN single point in VASP, with Bader's charges by critic2 (190 atoms): 335 s on 32 vCPUs (AMD EPYC)."]}